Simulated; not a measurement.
{"formula": "CrCmO4Cl", "space_group": "C2/m", "property": "Bader charges", "method": {"name": "r²SCAN, with Bader's analysis of the density", "program": "our DFT code", "known_error": "In our tests on over 100 crystals, our DFT code's and VASP's mean charges of an element differed by 0.01 e in the median, and by about 0.3 e at most, in perchlorates, where our DFT code's match a calculation with all the electrons."}, "notes": ["Sites are numbered by element in the order of the structure's list, and are given only where an element's atoms differ by 0.05 e or more.", "A Bader charge is not an oxidation state: in a salt it's usually smaller, and in an alloy it also counts how the atoms share the space.", "Our own script averages the atoms' charges, and gives any maximum of the density on a bond between two like atoms of a non-metal or metalloid to those atoms.", "The values leave out spin–orbit coupling.", "The remaining notes are on the crystal's structure and ground state.", "Nearly all the compounds of Cm from which the hull is built are copies of like elements' compounds, so a missing competing phase is likelier than usual.", "The gap in r²SCAN is typically 20 to 30% too narrow, by our tests.", "With spin–orbit coupling a gap in r²SCAN is usually too narrow, so it needn't be nearer the real one than the gap without.", "r²SCAN can choose the wrong magnetic order, or give one to a crystal that really has none."], "values": {"mean_charges_e": {"Cr": 2.22, "Cm": 2.23, "Cl": -0.68, "O": -0.94}, "charges_of_unlike_sites_e": {"O1": -0.88, "O2": -0.87, "O3": -1.01}, "mean_basin_volumes_Å3": {"Cr": 7.2, "Cm": 17.0, "Cl": 29.8, "O": 15.8}}, "structure": {"cell": {"a": 10.086, "b": 7.274, "c": 6.717, "beta": 104.93}, "sites": [["Cr", "4i", 0.1377, 0, 0.2665], ["Cm", "4i", 0.2752, 0, 0.8792], ["Cl", "4i", 0.4821, 0, 0.2397], ["O", "4i", 0.0266, 0, 0.7656], ["O", "4i", 0.2136, 0, 0.5095], ["O", "8j", 0.1858, 0.1792, 0.1461]], "relaxed_in": "r²SCAN", "starting_structure": "a guess, made by putting other elements into another crystal's structure, with its cell estimated from like compounds, by learned potentials and a fit to DFT's volumes"}, "ground_state": {"method": "r²SCAN", "program": "our DFT code", "energy_above_hull_meV_per_atom": 0, "magnetic_order": "antiferromagnetic"}, "run_times": {"this_property": ["Our DFT code, r²SCAN single point with Bader charges (14 atoms, 180 k-points, spin-polarised): 40 s on 16 vCPUs (Intel Xeon)."]}}